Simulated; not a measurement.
{"material": "P-3m1 TiTe₂(0001) on R3m RbIO₃(11-20)", "family": "metals on semiconductors and insulators", "design": {"substrate": "RbIO3", "film": "TiTe2", "fit": 1}, "method": "One abrupt interface between two stoichiometric slabs in vacuum, at 0 K, with the film strained to the substrate. Indices are on the axes of each space group's standard setting. Each crystal was relaxed beforehand in r²SCAN+rVV10 in VASP. The learned potential PET-MAD ranked its faces and endings, and with D3 chose the arrangement, and but for magnetic metals and some other magnets set the film's thinning and inner displacements and each slab's far face, which DFT holds as they are. r²SCAN+rVV10 in our DFT code (PAW, 480 eV, dipole correction) relaxed up to 6 Å on each side of the interface, and the same atoms of each slab alone, for up to three pairs of endings. The values are those of the pair with the highest work of separation less the cost of its two cuts, which is the potential's less what the bare slabs gain in DFT. Band edges are those of the unstrained bulk crystals in HSE06, plus any spin–orbit shift from r²SCAN in VASP, lined up by the atoms' potentials in each slab's middle, and followed to the interface along any field there.", "check_against_measurements": {"summary": "The barriers were compared with published measurements on 249 pairs, whatever face was measured and with a pair's two barriers related by its measured gap, and were 0.45 eV off for electrons and 0.53 for holes (root mean square), with the largest misses on wide gaps. Their differences between two substrates under one metal beat predicting none, though for electrons only narrowly without the gaps of over 5 eV, but those between two metals on one substrate didn't: they were 0.44 eV off against 0.38, though 70% of those measured at 0.2 eV or more had the right sign. The works were compared with those of 62 pairs, mostly from liquid drops on ceramics or glass and then raised by 28% (the median by which the solid metals' calculated surface energies exceed their liquids' measured surface tensions), and were 0.76 J/m² too high on average, most of all on nitrides, SiC and diamond, and their differences were worse than predicting none (1.04 against 0.54 J/m²). The dipole is unchecked. Where two metals' barriers were calculated to differ by 0.65 eV or more, the measured difference was typically a third of that, so a ranking of metals is the calculation's, and may not hold in real contacts. The 25 electron barriers that were calculated at 0.6 eV or less, with 1.5 eV or more for holes, were 0.5 eV too low on average. About a fifth of the library was added after this comparison: most of its magnets, ordered alloys and semimetals, every crystal of over 24 atoms, and those with Pr, Nd or a noble gas. Eleven electron barriers with those metals, seven of them Cr's, were then 0.77 eV off, or 0.43 without Cr on BN, which was 2.2 eV too low. Three more were stopped unfinished.", "properties": {"electron barrier": {"bar": "missed, with an error in a change of substrate of 0.63 eV, against a bar of 0.40 and 1.31 for predicting no change", "least_change_taken_as_resolved": "0.65 eV"}, "hole barrier": {"bar": "missed, with an error in a change of substrate of 0.80 eV, against a bar of 0.40 and 1.71 for predicting no change", "least_change_taken_as_resolved": "0.8 eV"}}, "failed": {"a barrier's change between two metals on one substrate": "an error of 0.44 eV, against a bar of 0.40 and 0.38 for predicting no change", "work of separation": "an error in a change of 1.04 J/m², against a bar of 0.45 and 0.54 for predicting no change"}}, "known_limit": "Against measurements of liquid metals on crystals with a gap, this method's works of separation did worse than predicting no change. They are those of ideal, clean faces, and can be many times the measured ones, above all on diamond, SiC and nitrides.", "warnings": ["Nothing tests how far the two crystals would react in time, or whether this interface could be grown. Other faces, endings or oxygen contents can give very different values."], "substrate": {"formula": "RbIO3", "space_group": "R3m", "lattice_lengths_A": [6.315, 6.315, 7.751], "face": "(11-20)", "cells_in_the_ending": 1, "outer_planes_before_relaxing": "O, RbIO at 1.4 Å, O at 2.8 Å", "on_the_relaxed_bare_face": "each element's outermost atom lies at a depth of 0.0 Å for O, 1.1 Å for I and 1.2 Å for Rb", "hse06_gap_eV": 3.59, "r2scan_rvv10_gap_without_spin_orbit_coupling_eV": 3.05, "spin_orbit_coupling_included": true, "bare_ionisation_energy_eV": 6.67, "bare_electron_affinity_eV": 3.09}, "film": {"formula": "TiTe2", "space_group": "P-3m1", "lattice_lengths_A": [3.782, 3.782, 6.66], "face": "(0001)", "cells_in_the_ending": 1, "outer_planes_before_relaxing": "Te, Ti at 1.7 Å", "on_the_relaxed_bare_face": "each element's outermost atom lies at a depth of 0.0 Å for Te and 1.8 Å for Ti", "note": "The lattice lengths are the unstrained crystal's, and the bare levels the strained film's.", "bare_work_function_eV": 4.92}, "fit": "12 cells of TiTe₂(0001) on 5 of RbIO₃(11-20), with [11-20] along [1-10-4], in 141.3 Å² and 222 atoms; the film is strained by −1.6% and −3.4% in the plane and +3.0% along its normal", "values": {"electron_barrier_eV": 1.78, "hole_barrier_eV": 1.8, "work_of_separation_J_per_m2": 0.24, "shortest_distance_across_A": 3.08, "interface_dipole_eV": 0.05}, "standard_errors": {}, "definitions": {"electron_barrier_eV": "The substrate's conduction edge less the Fermi level.", "hole_barrier_eV": "The Fermi level less the substrate's valence edge.", "work_of_separation_J_per_m2": "The energy to part the interface into two relaxed slabs, with the film still strained.", "shortest_distance_across_A": "The shortest distance between an atom of the substrate and one of the film.", "interface_dipole_eV": "How far joining raises the film's levels against the substrate's, from where a common vacuum level puts them."}, "search": ["the learned potential PET-MAD, with D3's dispersion, relaxed 32 placings, and has a work of separation of 0.26 J/m² for this one", "RbIO₃ ends, before relaxing and in one cell of its face, in O, RbIO at 1.4 Å, O at 2.8 Å", "TiTe₂ ends, before relaxing and in one cell of its face, in Te, Ti at 1.7 Å"], "other_endings": [], "bonding": "shortest distance across 3.08 Å (Te–O, the film's atom first); contacts within 1.17 times their covalent radii and 0.7 Å of both atoms' shortest: Te–Rb 1.4 per nm² at 3.90–4.07 Å", "structure": {"cell_A": [[-8.95, -6.324, 0.0], [4.442, -12.648, 0.0], [0.0, 0.0, 44.8]], "symbols": "O Rb I O O O Rb I O O O Rb I O O O Rb I O O O Rb I O O O Rb I O O O Rb I O O O Rb I O O O Rb I O O O Rb I O O O Rb I O O O Rb I O O O Rb I O O O Rb I O O O Rb I O O O Rb I O O O Rb I O O O Rb I O O O Rb I O O O Rb I O O O Rb I O O O Rb I O O O Rb I O O O Rb I O O O Rb I O O O Rb I O O O Rb I O O O Rb I O O O Rb I O O O Rb I O O Te Ti Te Te Ti Te Te Ti Te Te Ti Te Te Ti Te Te Ti Te Te Ti Te Te Ti Te Te Ti Te Te Ti Te Te Ti Te Te Ti Te Te Ti Te Te Ti Te Te Ti Te Te Ti Te Te Ti Te Te Ti Te Te Ti Te Te Ti Te Te Ti Te Te Ti Te Te Ti Te Te Ti Te", "substrate_atoms": 150, "positions_from_the_learned_potential_A": [[-2.22, -10.91, 6.94], [-4.46, -9.42, 8.15], [-2.17, -12.38, 8.0], [-0.36, -6.41, 8.06], [-2.4, -11.56, 9.62], [-2.33, -8.3, 9.79], [-4.53, -12.71, 11.23], [-2.2, -9.43, 11.22], [-0.38, -9.66, 11.22], [-2.35, -8.24, 12.6], [-2.35, -11.4, 13.0], [-4.49, -9.48, 14.38], [-2.2, -12.57, 14.38], [-0.39, -6.46, 14.38], [-2.35, -11.4, 15.76], [-2.35, -8.24, 16.16], [-4.49, -12.65, 17.54], [-2.2, -9.41, 17.54], [-0.4, -9.62, 17.54], [-2.35, -8.24, 18.92], [-2.35, -11.4, 19.32], [-4.5, -9.55, 20.62], [-2.19, -12.6, 20.7], [-0.37, -6.52, 20.68], [-2.29, -11.47, 22.14], [-2.35, -8.46, 22.22], [-4.43, -12.56, 23.78], [-2.2, -9.25, 23.86], [-0.38, -9.48, 23.93], [-2.4, -7.76, 24.89], [-2.21, -4.58, 6.94], [-0.0, -15.75, 8.15], [-2.15, -6.05, 8.0], [4.1, -12.73, 8.06], [-2.39, -5.24, 9.62], [-2.32, -1.97, 9.79], [-4.51, -6.39, 11.23], [-2.18, -3.11, 11.22], [-0.36, -3.33, 11.22], [-2.33, -1.91, 12.6], [-2.34, -5.08, 13.0], [-0.03, -15.81, 14.38], [-2.19, -6.25, 14.38], [4.07, -12.78, 14.38], [-2.34, -5.08, 15.76], [-2.33, -1.91, 16.16], [-4.48, -6.32, 17.54], [-2.18, -3.08, 17.54], [-0.38, -3.29, 17.54], [-2.33, -1.91, 18.92], [-2.34, -5.08, 19.32], [-4.51, -3.23, 20.64], [-2.18, -6.28, 20.69], [4.09, -12.81, 20.71], [-2.29, -5.15, 22.14], [-2.36, -2.14, 22.23], [-4.46, -6.19, 23.73], [-2.13, -2.95, 23.85], [-0.32, -3.23, 23.82], [2.2, -14.11, 24.9], [2.25, -10.91, 6.94], [0.01, -9.42, 8.15], [2.3, -12.38, 8.0], [-4.84, -12.73, 8.06], [2.07, -11.56, 9.62], [2.14, -8.3, 9.79], [-0.06, -12.71, 11.23], [2.27, -9.43, 11.22], [-4.86, -15.98, 11.22], [2.12, -8.24, 12.6], [2.12, -11.4, 13.0], [-0.02, -9.48, 14.38], [2.26, -12.57, 14.38], [-4.87, -12.78, 14.38], [2.12, -11.4, 15.76], [2.12, -8.24, 16.16], [-0.03, -12.65, 17.54], [2.27, -9.41, 17.54], [-4.88, -15.94, 17.54], [2.12, -8.24, 18.92], [2.12, -11.4, 19.32], [-0.04, -9.56, 20.66], [2.26, -12.59, 20.71], [-4.86, -12.78, 20.75], [2.12, -11.47, 22.15], [2.09, -8.46, 22.24], [0.01, -12.53, 23.84], [2.31, -9.18, 23.9], [-4.84, -15.86, 23.88], [2.26, -7.63, 24.86], [-6.69, -10.91, 6.94], [0.02, -3.1, 8.15], [-6.64, -12.38, 8.0], [-4.82, -6.41, 8.06], [-6.87, -11.56, 9.62], [-6.8, -8.3, 9.79], [-0.04, -6.39, 11.23], [-6.67, -9.43, 11.22], [-4.84, -9.66, 11.22], [-6.81, -8.24, 12.6], [-6.82, -11.4, 13.0], [-0.01, -3.16, 14.38], [-6.67, -12.57, 14.38], [-4.86, -6.46, 14.38], [-6.82, -11.4, 15.76], [-6.81, -8.24, 16.16], [-0.01, -6.32, 17.54], [-6.67, -9.41, 17.54], [-4.86, -9.62, 17.54], [-6.81, -8.24, 18.92], [-6.82, -11.4, 19.32], [-0.06, -3.23, 20.63], [-6.68, -12.59, 20.71], [-4.85, -6.47, 20.73], [-6.87, -11.48, 22.16], [-6.84, -8.49, 22.15], [-0.03, -6.22, 23.87], [-6.6, -9.26, 23.78], [-4.81, -9.64, 23.71], [-6.59, -7.73, 24.77], [-2.23, -17.23, 6.94], [-4.47, -15.75, 8.15], [-6.62, -6.05, 8.0], [-0.37, -12.73, 8.06], [-6.85, -5.24, 9.62], [-2.34, -14.62, 9.79], [-0.03, -0.06, 11.23], [-2.21, -15.76, 11.22], [-0.39, -15.98, 11.22], [-2.36, -14.56, 12.6], [-6.81, -5.08, 13.0], [-4.5, -15.81, 14.38], [-6.66, -6.25, 14.38], [-0.4, -12.78, 14.38], [-6.81, -5.08, 15.76], [-2.36, -14.56, 16.16], [-4.51, -18.97, 17.54], [-2.21, -15.73, 17.54], [-0.41, -15.94, 17.54], [-2.36, -14.56, 18.92], [-6.81, -5.08, 19.32], [-4.54, -15.88, 20.66], [-6.67, -6.27, 20.7], [-0.38, -12.84, 20.68], [-6.84, -5.15, 22.15], [-2.42, -14.76, 22.24], [-4.49, -18.86, 23.89], [-2.16, -15.58, 23.85], [-0.36, -15.92, 23.78], [-2.19, -14.09, 24.9], [0.17, -9.45, 37.86], [-1.95, -9.63, 36.1], [-0.71, -11.37, 34.36], [0.13, -9.42, 31.13], [-1.97, -9.58, 29.34], [-0.74, -11.34, 27.6], [0.54, -13.14, 37.86], [-1.58, -13.32, 36.1], [-0.35, -15.05, 34.36], [0.49, -13.12, 31.12], [-1.62, -13.29, 29.34], [-0.36, -15.02, 27.6], [-3.54, -4.18, 37.86], [-5.66, -4.36, 36.1], [-4.42, -6.1, 34.36], [-3.57, -4.16, 31.1], [-5.67, -4.31, 29.34], [-4.45, -6.07, 27.58], [-3.18, -7.87, 37.86], [-5.29, -8.05, 36.1], [-4.06, -9.78, 34.36], [-3.21, -7.84, 31.1], [-5.33, -8.01, 29.34], [-4.09, -9.75, 27.58], [-5.8, -13.67, 37.86], [1.04, -7.52, 36.1], [2.27, -9.26, 34.36], [-5.82, -13.63, 31.12], [1.04, -7.49, 29.38], [2.24, -9.26, 27.65], [3.52, -11.03, 37.86], [1.4, -11.21, 36.1], [2.64, -12.95, 34.36], [3.5, -10.99, 31.14], [1.37, -11.18, 29.42], [2.61, -12.89, 27.65], [-0.56, -2.07, 37.86], [-2.68, -2.25, 36.1], [-1.44, -3.99, 34.36], [-0.6, -2.04, 31.13], [-2.7, -2.21, 29.36], [-1.47, -3.95, 27.6], [-0.19, -5.76, 37.86], [-2.31, -5.94, 36.1], [-1.08, -7.68, 34.36], [-0.23, -5.73, 31.12], [-2.33, -5.92, 29.35], [-1.08, -7.65, 27.63], [-2.81, -11.56, 37.86], [-4.93, -11.73, 36.1], [-3.7, -13.47, 34.36], [-2.84, -11.52, 31.1], [-4.95, -11.69, 29.36], [-3.74, -13.44, 27.61], [-2.45, -15.25, 37.86], [-4.56, -15.42, 36.1], [-3.33, -17.16, 34.36], [-2.47, -15.22, 31.1], [-4.58, -15.39, 29.36], [-3.36, -17.14, 27.59], [-6.52, -6.29, 37.86], [-8.64, -6.46, 36.1], [-7.41, -8.2, 34.36], [-6.54, -6.25, 31.11], [-8.66, -6.43, 29.39], [-7.47, -8.18, 27.66], [-6.16, -9.98, 37.86], [0.67, -3.83, 36.1], [1.91, -5.57, 34.36], [-6.19, -9.94, 31.11], [0.64, -3.81, 29.38], [1.87, -5.55, 27.6]], "relaxed_positions_A": [[-2.22, -10.91, 6.94], [-4.46, -9.42, 8.15], [-2.17, -12.38, 8.0], [-0.36, -6.41, 8.06], [-2.4, -11.56, 9.62], [-2.33, -8.3, 9.79], [-4.53, -12.71, 11.23], [-2.2, -9.43, 11.22], [-0.38, -9.66, 11.22], [-2.35, -8.24, 12.6], [-2.35, -11.4, 13.0], [-4.49, -9.48, 14.38], [-2.2, -12.57, 14.38], [-0.39, -6.46, 14.38], [-2.35, -11.4, 15.76], [-2.35, -8.24, 16.16], [-4.49, -12.65, 17.54], [-2.2, -9.41, 17.54], [-0.4, -9.62, 17.54], [-2.35, -8.24, 18.92], [-2.35, -11.4, 19.32], [-4.5, -9.54, 20.62], [-2.2, -12.59, 20.69], [-0.38, -6.49, 20.67], [-2.31, -11.46, 22.12], [-2.35, -8.45, 22.23], [-4.44, -12.56, 23.78], [-2.18, -9.24, 23.85], [-0.38, -9.49, 23.89], [-2.37, -7.77, 24.87], [-2.21, -4.58, 6.94], [-0.0, -15.75, 8.15], [-2.15, -6.05, 8.0], [4.1, -12.73, 8.06], [-2.39, -5.24, 9.62], [-2.32, -1.97, 9.79], [-4.51, -6.39, 11.23], [-2.18, -3.11, 11.22], [-0.36, -3.33, 11.22], [-2.33, -1.91, 12.6], [-2.34, -5.08, 13.0], [-0.03, -15.81, 14.38], [-2.19, -6.25, 14.38], [4.07, -12.78, 14.38], [-2.34, -5.08, 15.76], [-2.33, -1.91, 16.16], [-4.48, -6.32, 17.54], [-2.18, -3.08, 17.54], [-0.38, -3.29, 17.54], [-2.33, -1.91, 18.92], [-2.34, -5.08, 19.32], [-4.5, -3.22, 20.64], [-2.19, -6.27, 20.69], [4.07, -12.79, 20.7], [-2.29, -5.14, 22.11], [-2.35, -2.12, 22.24], [-4.45, -6.2, 23.72], [-2.13, -2.94, 23.84], [-0.33, -3.21, 23.82], [2.19, -14.12, 24.89], [2.25, -10.91, 6.94], [0.01, -9.42, 8.15], [2.3, -12.38, 8.0], [-4.84, -12.73, 8.06], [2.07, -11.56, 9.62], [2.14, -8.3, 9.79], [-0.06, -12.71, 11.23], [2.27, -9.43, 11.22], [-4.86, -15.98, 11.22], [2.12, -8.24, 12.6], [2.12, -11.4, 13.0], [-0.02, -9.48, 14.38], [2.26, -12.57, 14.38], [-4.87, -12.78, 14.38], [2.12, -11.4, 15.76], [2.12, -8.24, 16.16], [-0.03, -12.65, 17.54], [2.27, -9.41, 17.54], [-4.88, -15.94, 17.54], [2.12, -8.24, 18.92], [2.12, -11.4, 19.32], [-0.04, -9.54, 20.66], [2.26, -12.58, 20.7], [-4.87, -12.77, 20.72], [2.12, -11.46, 22.13], [2.11, -8.45, 22.25], [0.0, -12.55, 23.81], [2.31, -9.19, 23.88], [-4.85, -15.85, 23.87], [2.25, -7.66, 24.84], [-6.69, -10.91, 6.94], [0.02, -3.1, 8.15], [-6.64, -12.38, 8.0], [-4.82, -6.41, 8.06], [-6.87, -11.56, 9.62], [-6.8, -8.3, 9.79], [-0.04, -6.39, 11.23], [-6.67, -9.43, 11.22], [-4.84, -9.66, 11.22], [-6.81, -8.24, 12.6], [-6.82, -11.4, 13.0], [-0.01, -3.16, 14.38], [-6.67, -12.57, 14.38], [-4.86, -6.46, 14.38], [-6.82, -11.4, 15.76], [-6.81, -8.24, 16.16], [-0.01, -6.32, 17.54], [-6.67, -9.41, 17.54], [-4.86, -9.62, 17.54], [-6.81, -8.24, 18.92], [-6.82, -11.4, 19.32], [-0.05, -3.22, 20.63], [-6.68, -12.58, 20.7], [-4.86, -6.46, 20.71], [-6.85, -11.47, 22.13], [-6.84, -8.48, 22.17], [-0.03, -6.22, 23.83], [-6.6, -9.24, 23.79], [-4.81, -9.61, 23.71], [-6.6, -7.72, 24.76], [-2.23, -17.23, 6.94], [-4.47, -15.75, 8.15], [-6.62, -6.05, 8.0], [-0.37, -12.73, 8.06], [-6.85, -5.24, 9.62], [-2.34, -14.62, 9.79], [-0.03, -0.06, 11.23], [-2.21, -15.76, 11.22], [-0.39, -15.98, 11.22], [-2.36, -14.56, 12.6], [-6.81, -5.08, 13.0], [-4.5, -15.81, 14.38], [-6.66, -6.25, 14.38], [-0.4, -12.78, 14.38], [-6.81, -5.08, 15.76], [-2.36, -14.56, 16.16], [-4.51, -18.97, 17.54], [-2.21, -15.73, 17.54], [-0.41, -15.94, 17.54], [-2.36, -14.56, 18.92], [-6.81, -5.08, 19.32], [-4.53, -15.87, 20.66], [-6.67, -6.26, 20.69], [-0.39, -12.81, 20.68], [-6.82, -5.14, 22.12], [-2.4, -14.75, 22.26], [-4.5, -18.88, 23.83], [-2.16, -15.58, 23.85], [-0.37, -15.9, 23.78], [-2.21, -14.12, 24.91], [0.18, -9.42, 37.95], [-1.94, -9.6, 36.2], [-0.71, -11.34, 34.45], [0.13, -9.41, 31.15], [-1.97, -9.58, 29.37], [-0.73, -11.34, 27.63], [0.54, -13.11, 37.95], [-1.58, -13.29, 36.2], [-0.34, -15.03, 34.45], [0.5, -13.12, 31.14], [-1.62, -13.29, 29.37], [-0.35, -15.02, 27.63], [-3.54, -4.15, 37.95], [-5.65, -4.33, 36.2], [-4.42, -6.07, 34.45], [-3.57, -4.15, 31.12], [-5.67, -4.31, 29.37], [-4.44, -6.08, 27.62], [-3.17, -7.84, 37.95], [-5.29, -8.02, 36.2], [-4.06, -9.76, 34.45], [-3.21, -7.84, 31.11], [-5.33, -8.01, 29.37], [-4.09, -9.76, 27.62], [-5.79, -13.64, 37.95], [1.04, -7.49, 36.2], [2.28, -9.23, 34.45], [-5.81, -13.63, 31.14], [1.03, -7.48, 29.42], [2.24, -9.25, 27.68], [3.52, -11.0, 37.95], [1.41, -11.18, 36.2], [2.64, -12.92, 34.45], [3.51, -10.99, 31.15], [1.37, -11.18, 29.44], [2.61, -12.9, 27.68], [-0.55, -2.05, 37.95], [-2.67, -2.22, 36.2], [-1.44, -3.96, 34.45], [-0.59, -2.04, 31.15], [-2.7, -2.2, 29.39], [-1.46, -3.96, 27.64], [-0.19, -5.73, 37.95], [-2.31, -5.91, 36.2], [-1.07, -7.65, 34.45], [-0.22, -5.73, 31.14], [-2.33, -5.91, 29.38], [-1.07, -7.65, 27.66], [-2.81, -11.53, 37.95], [-4.93, -11.71, 36.2], [-3.69, -13.45, 34.45], [-2.83, -11.52, 31.11], [-4.95, -11.68, 29.39], [-3.73, -13.45, 27.64], [-2.44, -15.22, 37.95], [-4.56, -15.4, 36.2], [-3.33, -17.14, 34.45], [-2.47, -15.22, 31.12], [-4.59, -15.38, 29.39], [-3.36, -17.14, 27.63], [-6.52, -6.26, 37.95], [-8.64, -6.44, 36.2], [-7.4, -8.18, 34.45], [-6.53, -6.25, 31.12], [-8.66, -6.42, 29.42], [-7.46, -8.18, 27.68], [-6.16, -9.95, 37.95], [0.68, -3.8, 36.2], [1.91, -5.54, 34.45], [-6.18, -9.94, 31.13], [0.64, -3.8, 29.42], [1.88, -5.55, 27.64]], "largest_force_eV_per_A": 0.018}, "run_times": ["structure search with the learned potential PET-MAD and D3 (222 atoms): 462 s on 16 vCPUs (Intel Xeon).", "r²SCAN+rVV10 potentials and edges of a bulk crystal in our DFT code (5 atoms): 5 s on 16 vCPUs (AMD EPYC).", "HSE06 band edges of a bulk crystal in our DFT code (5 atoms): 7 s on 16 vCPUs (AMD EPYC).", "r²SCAN+rVV10 relaxation of a slab in our DFT code, 3 runs (72 to 222 atoms): 87 to 694 s each on 16 vCPUs (AMD EPYC, Intel Xeon).", "r²SCAN+rVV10 single point of a slab in our DFT code (222 atoms): 510 s on 60 vCPUs (AMD EPYC).", "r²SCAN+rVV10 single point of a slab in our DFT code, 2 runs (72 to 150 atoms): 133 to 281 s each on 16 vCPUs (AMD EPYC, Intel Xeon)."]}